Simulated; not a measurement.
{"property": "nucleation of a metal on a surface: a small cluster, flat against heaped", "metal": "Zn", "atoms": 3, "substrate": "Al(111)", "series": ["Zn clusters on Al(111), by the number of atoms", "Clusters of 3 atoms on Al(111), by the metal", "Clusters of 3 Zn atoms, by the substrate"], "slab": "The slab was cut from the bulk crystal, and its lowest 32 atoms are held. Its cell has 64 atoms.", "method": "Plane-wave PAW DFT, with a dipole correction, a 3×3 k-mesh and 0.15 eV of Gaussian smearing, from which the energies are extrapolated to none. r²SCAN+rVV10 (cutoff 450 eV) chose the structures. RPBE (420 eV) and PBEsol (420 eV) relaxed those again wherever they give a value, with no wider search. Each of these has its own lattice constant. In the DFT code each final energy had a search for lower electronic states with collinear spins, which doesn't try every magnetic order. There is no spin–orbit, zero-point or thermal term, and no vibrations were calculated. The free atom is in each method's lowest state, which needn't be the real atom's.", "search": "The learned potentials PET-MAD-S v1.6.0 and PET-OMat-S v1.0.0 (with D3) relaxed 200 random, grown and altered starts, and any that split or came within 4.3 Å of its periodic image was dropped. r²SCAN+rVV10 at 450 eV on a 2×2 k-mesh shifted off Γ began to relax 14 of their low structures, and went on with 10, of which 5 had the full settings. A potential also chose some of the relaxations' steps, but every structure here ends on DFT's own forces (at most 0.06 eV/Å, or 0.08 in the other relaxed methods).", "definitions": "A cluster is heaped if an atom sits on top of others, or stands over 1.2 Å above one and clearly further from the slab, so an upright one counts. Any other is called flat, and can be tilted, puckered or even three-dimensional. Either may be a saddle. One under which a bond of the slab has parted counts apart, as reacted. Reactions, alloying and defects weren't searched for. But for their difference, the energies are of the lower of flat and heaped, and a positive binding is a gain.", "known_errors": "This method missed our own marks against measurements. In r²SCAN+rVV10, dimers' binding on metals had a median error of 47% (0.09 eV; always guessing the measured median gives 34%), too strong in 6 of 14, with the right sign in 10 of 11 changes over 0.1 eV. Lone atoms' binding, nearly all on metals, had a median error of 26% (0.53 eV; always guessing the measured median gives 15%), too strong in 21 of 26, with the right sign in 48 of 62 changes over 0.1 eV. Whether the flat cluster of six is the lower gave the observed wetting in 50 of 59 pairs, and wrongly said 'wets' in 9 and 'does not wet' in 0, while guessing that metals alone are wetted gets 50. No nitride, silica or passivated face was among these. A search of twice the effort from another seed, on 25 random pairs of this sort, ended over 0.1 eV lower for 8 of 129 structures and as much higher for 1 (by at most 1.2 eV, or 11% of that one's binding against free atoms). It found 6 forms that the first hadn't, and missed 3. With a denser mesh (and a metal one layer thicker) or a wider sheet, the binding per atom of 12 clusters of four against free atoms moved by at most 0.09 eV (2%). Heaped less flat moved by at most 0.11 eV (10% of its mean size), but for one case whose new search missed the lowest heap, by 2.0 eV.", "energies_eV": {"binding per atom, against lone adatoms": {"r²SCAN+rVV10": 0.29, "RPBE": 0.16, "PBEsol": 0.26}, "binding of the last atom, against a lone adatom": {"r²SCAN+rVV10": 0.54, "RPBE": 0.3, "PBEsol": 0.48}, "energy per atom over the bulk metal": {"r²SCAN+rVV10": 0.44, "RPBE": 0.16, "PBEsol": 0.36}, "binding per atom, against free atoms": {"r²SCAN+rVV10": 1.25, "RPBE": 0.58, "PBEsol": 1.22}}, "agreement_on_the_sign": {"binding per atom, against lone adatoms": "all 3 methods agree"}, "forms_not_found": {"heaped": "Of the heaped structures that r²SCAN+rVV10 followed, 6 became flat."}, "structures_in_r²SCAN+rVV10": {"surface_cell_ang": [[11.28, 0.0], [5.64, 9.77]], "flat": {"shape": "planar", "raised_atoms": 0, "distances_between_neighbours_ang": [2.57, 2.57, 2.57], "each_atom's_nearest_in_the_slab_ang": ["Al 2.62, Al 2.65, Al 2.66", "Al 2.62, Al 2.66, Al 2.66", "Al 2.62, Al 2.66, Al 2.66"], "heights_over_the_clean_slab's_highest_atom_but_H_ang": [2.03, 2.03, 2.03], "largest_move_of_a_slab_atom_but_H_ang": 0.13, "atoms'_Hirshfeld_moments_muB": [0.0, 0.0, 0.0], "moment_of_the_cell_muB": 0.0, "work_function_eV": 4.21, "binding_within_the_cluster_lifted_off_and_frozen_eV": 0.43, "binding_of_that_frozen_cluster_to_the_slab_eV": 3.31, "distance_to_its_periodic_image_ang": 8.7, "atoms_from_its_middle_ang": ["Zn -1.28 0.74 0.00", "Zn 0.00 -1.48 0.00", "Zn 1.29 0.74 0.00"], "nearest_slab_atoms_ang": ["Al 2.85 1.64 -1.90", "Al 0.00 -3.29 -1.90", "Al -2.85 1.64 -1.90", "Al 0.00 1.72 -2.11", "Al 1.48 -0.86 -2.11", "Al -1.49 -0.86 -2.11"]}}, "lone_adatom": {"binding_against_the_free_atom_eV": {"r²SCAN+rVV10": 0.95, "RPBE": 0.42, "PBEsol": 0.96}, "in_r²SCAN+rVV10": {"each_atom's_nearest_in_the_slab_ang": ["Al 2.61, Al 2.61, Al 2.61"], "heights_over_the_clean_slab's_highest_atom_but_H_ang": [1.98], "largest_move_of_a_slab_atom_but_H_ang": 0.06, "atoms'_Hirshfeld_moments_muB": [0.0], "moment_of_the_cell_muB": 0.0, "work_function_eV": 4.18}}, "free_atom's_unpaired_electrons": {"r²SCAN+rVV10": 0.0, "RPBE": 0.0, "PBEsol": 0.0}, "bulk_metal_cohesive_energy_eV": {"r²SCAN+rVV10": 1.69, "RPBE": 0.74, "PBEsol": 1.58}, "clean_slab_in_r²SCAN+rVV10": {"work_function_eV": 4.14}, "other_runs": "Those of the lone adatom, the clean slab and the other references are in this pair's record of two atoms, and each smaller cluster's in its own.", "run_times": ["search for a cluster's structures on the learned potential PET-MAD-S v1.6.0 (67 atoms): 315 s on 8 vCPUs (AMD EPYC).", "search for a cluster's structures on the learned potential PET-OMat-S v1.0.0 (67 atoms): 163 s on 8 vCPUs (AMD EPYC).", "r²SCAN+rVV10 points of a first look at a cluster (first steps chosen on PET-MAD-S v1.6.0, corrected to them), in the DFT code, 7 runs (67 atoms): 16 to 20 s each on one H100.", "r²SCAN+rVV10 points of a first look at a cluster (first steps chosen on PET-OMat-S v1.0.0, corrected to them), in the DFT code, 7 runs (67 atoms): 14 to 19 s each on one H100.", "r²SCAN+rVV10 points that relax a cluster (first steps chosen on PET-MAD-S v1.6.0, corrected to them), in the DFT code (67 atoms): 27 s on one H100.", "r²SCAN+rVV10 points that relax a cluster (first steps chosen on PET-OMat-S v1.0.0, corrected to them), in the DFT code, 2 runs (67 atoms): 22 to 26 s each on one H100.", "r²SCAN+rVV10 points that relax a cluster, with the search for lower states (first steps chosen on PET-OMat-S v1.0.0, corrected to them), in the DFT code, 2 runs (67 atoms): 32 to 35 s each on one H100.", "r²SCAN+rVV10 points that relax a cluster, with the search for lower states (first steps chosen on PET-MAD-S v1.6.0, corrected to them), in the DFT code, 3 runs (67 atoms): 21 to 36 s each on one H100.", "RPBE points that relax a cluster, with the search for lower states (first steps chosen on PET-OMat-S v1.0.0, corrected to them), in the DFT code (67 atoms): 44 s on one H100.", "PBEsol points that relax a cluster, with the search for lower states (first steps chosen on PET-OMat-S v1.0.0, corrected to them), in the DFT code (67 atoms): 17 s on one H100.", "r²SCAN+rVV10 single points of a cluster lifted off its slab, with the search for lower states, in the DFT code (3 atoms): 9 s on one H100."]}